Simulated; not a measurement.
{"formula": "LuY3O6", "space_group": "C2", "property": "Raman spectrum", "method": {"name": "harmonic modes at Γ, from force constants, Born charges and Raman tensors by perturbation theory in r²SCAN, with Placzek's formula for a powder's areas at 532 nm and 300 K, off resonance", "program": "The DFT code, with our own scripts for the modes, their symmetries and their areas", "known_error": "In our tests on 40 insulators, half of 110 measured Raman lines were met within 1.4%, and nine in ten within 7%; the line of largest area was the one that is measured strongest in 8 of 10 crystals (whose spectra we took from memory), and no efficiency was set against a measured one."}, "notes": ["Strongest means of largest area. Widths aren't calculated, and a narrow line may stand taller.", "Only a few kinds of bond are examined in naming a mode's motion, so it may also stretch others.", "Stability away from Γ wasn't calculated.", "The remaining notes are on the crystal's structure and ground state.", "The gap in r²SCAN is typically 20 to 30% too narrow, by our tests."], "caution": "Some of these results are doubtful; see the notes after them.", "structure": {"cell": {"a": 14.913, "b": 10.548, "c": 10.543, "beta": 134.99}, "sites": [["Lu", "2a", 0, 0, 0], ["Lu", "2a", 0, 0.498, 0], ["Lu", "4c", 0.249, 0.2819, 0.2166], ["Y", "2b", 0, 0.0636, 0.5], ["Y", "2b", 0, 0.5656, 0.5], ["Y", "4c", 0.0009, 0.2808, 0.2478], ["Y", "4c", 0.0005, 0.7827, 0.7504], ["Y", "4c", 0.2174, 0.5319, 0.4671], ["Y", "4c", 0.2187, 0.0319, 0.969], ["Y", "4c", 0.249, 0.7819, 0.2809], ["O", "4c", 0.0959, 0.6501, 0.2038], ["O", "4c", 0.0981, 0.4119, 0.4879], ["O", "4c", 0.0995, 0.1517, 0.995], ["O", "4c", 0.1017, 0.9104, 0.7087], ["O", "4c", 0.128, 0.9249, 0.2778], ["O", "4c", 0.1285, 0.423, 0.9793], ["O", "4c", 0.1301, 0.1409, 0.4787], ["O", "4c", 0.1305, 0.6427, 0.7814], ["O", "4c", 0.1395, 0.8818, 0.0202], ["O", "4c", 0.1409, 0.1842, 0.7626], ["O", "4c", 0.1417, 0.3798, 0.2587], ["O", "4c", 0.1432, 0.6863, 0.5239]], "relaxed_in": "r²SCAN", "starting_structure": "a guess, made by putting other elements into another crystal's structure, and relaxing or resizing it with learned potentials"}, "values": {"lines_allowed_by_symmetry": 117, "strongest_line_cm-1": 382, "strongest_line_percent_of_area": 23, "strongest_line_efficiency_1e-9_per_cm_per_sr": 43, "total_efficiency_1e-9_per_cm_per_sr": 190, "lines": [{"frequency_cm-1": 101, "symmetry": "A", "area_percent_of_strongest": "<1", "kinetic_energy_and_motion": "Lu 72%, Y 23%"}, {"frequency_cm-1": 104, "symmetry": "A", "area_percent_of_strongest": "<1", "kinetic_energy_and_motion": "Y 52%, Lu 42%"}, {"frequency_cm-1": 104, "symmetry": "B", "area_percent_of_strongest": 1, "kinetic_energy_and_motion": "Lu 76%, Y 19%"}, {"frequency_cm-1": 107, "symmetry": "B", "area_percent_of_strongest": 1, "kinetic_energy_and_motion": "Lu 62%, Y 32%"}, {"frequency_cm-1": 109, "symmetry": "A", "area_percent_of_strongest": "<1", "kinetic_energy_and_motion": "Lu 62%, Y 32%"}, {"frequency_cm-1": 115, "symmetry": "B", "area_percent_of_strongest": 3, "kinetic_energy_and_motion": "Lu 57%, Y 38%"}, {"frequency_cm-1": 116, "symmetry": "B", "area_percent_of_strongest": 2, "kinetic_energy_and_motion": "Lu 61%, Y 34%"}, {"frequency_cm-1": 117, "symmetry": "A", "area_percent_of_strongest": 2, "kinetic_energy_and_motion": "Lu 49%, Y 46%"}, {"frequency_cm-1": 117, "symmetry": "B", "area_percent_of_strongest": "<1", "kinetic_energy_and_motion": "Y 82%"}, {"frequency_cm-1": 119, "symmetry": "A", "area_percent_of_strongest": 1, "kinetic_energy_and_motion": "Y 73%, Lu 19%"}, {"frequency_cm-1": 122, "symmetry": "B", "area_percent_of_strongest": "<1", "kinetic_energy_and_motion": "Y 55%, Lu 38%"}, {"frequency_cm-1": 127, "symmetry": "A", "area_percent_of_strongest": "<1", "kinetic_energy_and_motion": "Y 83%"}, {"frequency_cm-1": 135, "symmetry": "A", "area_percent_of_strongest": 8, "kinetic_energy_and_motion": "Lu 55%, Y 39%"}, {"frequency_cm-1": 136, "symmetry": "B", "area_percent_of_strongest": "<1", "kinetic_energy_and_motion": "Lu 67%, Y 29%"}, {"frequency_cm-1": 142, "symmetry": "B", "area_percent_of_strongest": "<1", "kinetic_energy_and_motion": "Lu 61%, Y 35%"}, {"frequency_cm-1": 151, "symmetry": "B", "area_percent_of_strongest": "<1", "kinetic_energy_and_motion": "Y 70%, Lu 26%"}, {"frequency_cm-1": 152, "symmetry": "A", "area_percent_of_strongest": "<1", "kinetic_energy_and_motion": "Y 84%"}, {"frequency_cm-1": 153, "symmetry": "B", "area_percent_of_strongest": "<1", "kinetic_energy_and_motion": "Y 80%"}, {"frequency_cm-1": 155, "symmetry": "B", "area_percent_of_strongest": "<1", "kinetic_energy_and_motion": "Y 73%, Lu 20%"}, {"frequency_cm-1": 157, "symmetry": "A", "area_percent_of_strongest": 3, "kinetic_energy_and_motion": "Y 70%, Lu 23%"}, {"frequency_cm-1": 160, "symmetry": "A", "area_percent_of_strongest": "<1", "kinetic_energy_and_motion": "Y 73%, Lu 21%"}, {"frequency_cm-1": 161, "symmetry": "B", "area_percent_of_strongest": "<1", "kinetic_energy_and_motion": "Y 76%, Lu 18%"}, {"frequency_cm-1": 165, "symmetry": "B", "area_percent_of_strongest": "<1", "kinetic_energy_and_motion": "Y 82%"}, {"frequency_cm-1": 171, "symmetry": "B", "area_percent_of_strongest": "<1", "kinetic_energy_and_motion": "Y 82%"}, {"frequency_cm-1": 178, "symmetry": "A", "area_percent_of_strongest": 1, "kinetic_energy_and_motion": "Y 84%"}, {"frequency_cm-1": 180, "symmetry": "A", "area_percent_of_strongest": "<1", "kinetic_energy_and_motion": "Y 88%"}, {"frequency_cm-1": 183, "symmetry": "B", "area_percent_of_strongest": "<1", "kinetic_energy_and_motion": "Y 90%"}, {"frequency_cm-1": 185, "symmetry": "B", "area_percent_of_strongest": "<1", "kinetic_energy_and_motion": "Y 88%"}, {"frequency_cm-1": 187, "symmetry": "A", "area_percent_of_strongest": "<1", "kinetic_energy_and_motion": "Y 83%"}, {"frequency_cm-1": 192, "symmetry": "A", "area_percent_of_strongest": "<1", "kinetic_energy_and_motion": "Y 87%"}, {"frequency_cm-1": 196, "symmetry": "A", "area_percent_of_strongest": "<1", "kinetic_energy_and_motion": "Y 60%, Lu 31%"}, {"frequency_cm-1": 215, "symmetry": "B", "area_percent_of_strongest": "<1", "kinetic_energy_and_motion": "Y 69%, Lu 21%"}, {"frequency_cm-1": 220, "symmetry": "B", "area_percent_of_strongest": "<1", "kinetic_energy_and_motion": "Y 76%"}, {"frequency_cm-1": 222, "symmetry": "A", "area_percent_of_strongest": "<1", "kinetic_energy_and_motion": "Y 82%"}, {"frequency_cm-1": 224, "symmetry": "B", "area_percent_of_strongest": "<1", "kinetic_energy_and_motion": "Y 80%"}, {"frequency_cm-1": 227, "symmetry": "A", "area_percent_of_strongest": "<1", "kinetic_energy_and_motion": "Y 78%"}, {"frequency_cm-1": 228, "symmetry": "B", "area_percent_of_strongest": "<1", "kinetic_energy_and_motion": "Y 85%"}, {"frequency_cm-1": 230, "symmetry": "A", "area_percent_of_strongest": "<1", "kinetic_energy_and_motion": "Y 84%"}, {"frequency_cm-1": 235, "symmetry": "B", "area_percent_of_strongest": "<1", "kinetic_energy_and_motion": "Y 80%, O 15%"}, {"frequency_cm-1": 236, "symmetry": "A", "area_percent_of_strongest": "<1", "kinetic_energy_and_motion": "Y 85%"}, {"frequency_cm-1": 240, "symmetry": "B", "area_percent_of_strongest": "<1", "kinetic_energy_and_motion": "Y 81%, O 19%"}, {"frequency_cm-1": 240, "symmetry": "A", "area_percent_of_strongest": "<1", "kinetic_energy_and_motion": "Y 89%"}, {"frequency_cm-1": 281, "symmetry": "B", "area_percent_of_strongest": "<1", "kinetic_energy_and_motion": "Y 66%, O 25%"}, {"frequency_cm-1": 281, "symmetry": "B", "area_percent_of_strongest": "<1", "kinetic_energy_and_motion": "Y 70%, O 22%"}, {"frequency_cm-1": 284, "symmetry": "B", "area_percent_of_strongest": "<1", "kinetic_energy_and_motion": "O 74%, Y 23%"}, {"frequency_cm-1": 285, "symmetry": "A", "area_percent_of_strongest": "<1", "kinetic_energy_and_motion": "Y 74%, O 20%"}, {"frequency_cm-1": 290, "symmetry": "A", "area_percent_of_strongest": "<1", "kinetic_energy_and_motion": "O 69%, Y 29%; stretches Y–O"}, {"frequency_cm-1": 295, "symmetry": "B", "area_percent_of_strongest": "<1", "kinetic_energy_and_motion": "O 60%, Y 40%; stretches Y–O"}, {"frequency_cm-1": 309, "symmetry": "A", "area_percent_of_strongest": "<1", "kinetic_energy_and_motion": "O 93%"}, {"frequency_cm-1": 310, "symmetry": "B", "area_percent_of_strongest": "<1", "kinetic_energy_and_motion": "O 92%"}, {"frequency_cm-1": 313, "symmetry": "A", "area_percent_of_strongest": "<1", "kinetic_energy_and_motion": "O 92%; stretches Y–O"}, {"frequency_cm-1": 313, "symmetry": "B", "area_percent_of_strongest": "<1", "kinetic_energy_and_motion": "O 90%; stretches Y–O"}, {"frequency_cm-1": 316, "symmetry": "A", "area_percent_of_strongest": 1, "kinetic_energy_and_motion": "O 84%, Y 15%; stretches Y–O"}, {"frequency_cm-1": 316, "symmetry": "B", "area_percent_of_strongest": "<1", "kinetic_energy_and_motion": "O 92%; stretches Y–O"}, {"frequency_cm-1": 319, "symmetry": "B", "area_percent_of_strongest": 1, "kinetic_energy_and_motion": "O 90%; stretches Y–O"}, {"frequency_cm-1": 321, "symmetry": "B", "area_percent_of_strongest": "<1", "kinetic_energy_and_motion": "O 88%; stretches Y–O"}, {"frequency_cm-1": 322, "symmetry": "A", "area_percent_of_strongest": 1, "kinetic_energy_and_motion": "O 92%; stretches Y–O"}, {"frequency_cm-1": 325, "symmetry": "A", "area_percent_of_strongest": 8, "kinetic_energy_and_motion": "O 97%"}, {"frequency_cm-1": 325, "symmetry": "B", "area_percent_of_strongest": "<1", "kinetic_energy_and_motion": "O 87%; stretches Y–O"}, {"frequency_cm-1": 327, "symmetry": "B", "area_percent_of_strongest": "<1", "kinetic_energy_and_motion": "O 93%; stretches Y–O"}, {"frequency_cm-1": 328, "symmetry": "A", "area_percent_of_strongest": "<1", "kinetic_energy_and_motion": "O 92%; stretches Y–O"}, {"frequency_cm-1": 332, "symmetry": "A", "area_percent_of_strongest": 5, "kinetic_energy_and_motion": "O 97%; stretches Y–O"}, {"frequency_cm-1": 332, "symmetry": "B", "area_percent_of_strongest": 1, "kinetic_energy_and_motion": "O 89%; stretches Y–O"}, {"frequency_cm-1": 348, "symmetry": "B", "area_percent_of_strongest": "<1", "kinetic_energy_and_motion": "O 96%"}, {"frequency_cm-1": 349, "symmetry": "A", "area_percent_of_strongest": "<1", "kinetic_energy_and_motion": "O 95%; stretches Y–O"}, {"frequency_cm-1": 350, "symmetry": "B", "area_percent_of_strongest": 2, "kinetic_energy_and_motion": "O 96%"}, {"frequency_cm-1": 351, "symmetry": "B", "area_percent_of_strongest": "<1", "kinetic_energy_and_motion": "O 96%; stretches Y–O"}, {"frequency_cm-1": 351, "symmetry": "A", "area_percent_of_strongest": "<1", "kinetic_energy_and_motion": "O 96%"}, {"frequency_cm-1": 354, "symmetry": "B", "area_percent_of_strongest": "<1", "kinetic_energy_and_motion": "O 97%; stretches Y–O"}, {"frequency_cm-1": 355, "symmetry": "A", "area_percent_of_strongest": "<1", "kinetic_energy_and_motion": "O 96%; stretches Y–O"}, {"frequency_cm-1": 359, "symmetry": "A", "area_percent_of_strongest": 2, "kinetic_energy_and_motion": "O 95%; stretches Y–O"}, {"frequency_cm-1": 361, "symmetry": "A", "area_percent_of_strongest": "<1", "kinetic_energy_and_motion": "O 95%; stretches Y–O"}, {"frequency_cm-1": 363, "symmetry": "B", "area_percent_of_strongest": 2, "kinetic_energy_and_motion": "O 90%; stretches Y–O"}, {"frequency_cm-1": 367, "symmetry": "A", "area_percent_of_strongest": "<1", "kinetic_energy_and_motion": "O 90%; stretches Y–O"}, {"frequency_cm-1": 367, "symmetry": "B", "area_percent_of_strongest": 1, "kinetic_energy_and_motion": "O 89%; stretches Y–O"}, {"frequency_cm-1": 377, "symmetry": "B", "area_percent_of_strongest": 92, "kinetic_energy_and_motion": "O 94%; stretches Y–O"}, {"frequency_cm-1": 381, "symmetry": "A", "area_percent_of_strongest": 12, "kinetic_energy_and_motion": "O 95%; stretches Y–O"}, {"frequency_cm-1": 382, "symmetry": "A", "area_percent_of_strongest": 100, "kinetic_energy_and_motion": "O 92%; stretches Y–O"}, {"frequency_cm-1": 382, "symmetry": "B", "area_percent_of_strongest": 84, "kinetic_energy_and_motion": "O 93%; stretches Y–O"}, {"frequency_cm-1": 385, "symmetry": "A", "area_percent_of_strongest": 12, "kinetic_energy_and_motion": "O 93%; stretches Y–O"}, {"frequency_cm-1": 392, "symmetry": "A", "area_percent_of_strongest": "<1", "kinetic_energy_and_motion": "O 92%; stretches Y–O"}, {"frequency_cm-1": 398, "symmetry": "A", "area_percent_of_strongest": "<1", "kinetic_energy_and_motion": "O 94%; stretches Y–O"}, {"frequency_cm-1": 399, "symmetry": "B", "area_percent_of_strongest": 2, "kinetic_energy_and_motion": "O 95%; stretches Y–O"}, {"frequency_cm-1": 400, "symmetry": "B", "area_percent_of_strongest": "<1", "kinetic_energy_and_motion": "O 95%; stretches Y–O"}, {"frequency_cm-1": 401, "symmetry": "A", "area_percent_of_strongest": "<1", "kinetic_energy_and_motion": "O 95%; stretches Y–O"}, {"frequency_cm-1": 411, "symmetry": "B", "area_percent_of_strongest": "<1", "kinetic_energy_and_motion": "O 98%"}, {"frequency_cm-1": 413, "symmetry": "B", "area_percent_of_strongest": "<1", "kinetic_energy_and_motion": "O 99%"}, {"frequency_cm-1": 414, "symmetry": "A", "area_percent_of_strongest": "<1", "kinetic_energy_and_motion": "O 98%; stretches Y–O"}, {"frequency_cm-1": 428, "symmetry": "A", "area_percent_of_strongest": 3, "kinetic_energy_and_motion": "O 97%; stretches Y–O"}, {"frequency_cm-1": 436, "symmetry": "B", "area_percent_of_strongest": "<1", "kinetic_energy_and_motion": "O 96%; stretches Y–O"}, {"frequency_cm-1": 438, "symmetry": "A", "area_percent_of_strongest": "<1", "kinetic_energy_and_motion": "O 96%; stretches Y–O"}, {"frequency_cm-1": 438, "symmetry": "B", "area_percent_of_strongest": "<1", "kinetic_energy_and_motion": "O 96%; stretches Y–O"}, {"frequency_cm-1": 444, "symmetry": "A", "area_percent_of_strongest": "<1", "kinetic_energy_and_motion": "O 95%; stretches Y–O"}, {"frequency_cm-1": 456, "symmetry": "B", "area_percent_of_strongest": "<1", "kinetic_energy_and_motion": "O 98%; stretches Y–O"}, {"frequency_cm-1": 461, "symmetry": "B", "area_percent_of_strongest": "<1", "kinetic_energy_and_motion": "O 98%; stretches Y–O"}, {"frequency_cm-1": 462, "symmetry": "A", "area_percent_of_strongest": "<1", "kinetic_energy_and_motion": "O 98%; stretches Y–O"}, {"frequency_cm-1": 470, "symmetry": "B", "area_percent_of_strongest": 9, "kinetic_energy_and_motion": "O 99%; stretches Y–O"}, {"frequency_cm-1": 470, "symmetry": "B", "area_percent_of_strongest": 10, "kinetic_energy_and_motion": "O 99%; stretches Y–O"}, {"frequency_cm-1": 470, "symmetry": "A", "area_percent_of_strongest": 10, "kinetic_energy_and_motion": "O 99%; stretches Y–O"}, {"frequency_cm-1": 487, "symmetry": "B", "area_percent_of_strongest": "<1", "kinetic_energy_and_motion": "O 99%; stretches Y–O and Lu–O"}, {"frequency_cm-1": 488, "symmetry": "A", "area_percent_of_strongest": "<1", "kinetic_energy_and_motion": "O 99%; stretches Y–O"}, {"frequency_cm-1": 489, "symmetry": "B", "area_percent_of_strongest": "<1", "kinetic_energy_and_motion": "O 99%; stretches Y–O"}, {"frequency_cm-1": 514, "symmetry": "A", "area_percent_of_strongest": "<1", "kinetic_energy_and_motion": "O 96%; stretches Y–O"}, {"frequency_cm-1": 530, "symmetry": "B", "area_percent_of_strongest": "<1", "kinetic_energy_and_motion": "O 96%; stretches Y–O"}, {"frequency_cm-1": 532, "symmetry": "B", "area_percent_of_strongest": "<1", "kinetic_energy_and_motion": "O 96%; stretches Y–O"}, {"frequency_cm-1": 535, "symmetry": "A", "area_percent_of_strongest": "<1", "kinetic_energy_and_motion": "O 96%; stretches Y–O"}, {"frequency_cm-1": 559, "symmetry": "A", "area_percent_of_strongest": "<1", "kinetic_energy_and_motion": "O 95%; stretches Y–O"}, {"frequency_cm-1": 560, "symmetry": "B", "area_percent_of_strongest": "<1", "kinetic_energy_and_motion": "O 95%; stretches Y–O"}, {"frequency_cm-1": 563, "symmetry": "B", "area_percent_of_strongest": "<1", "kinetic_energy_and_motion": "O 94%; stretches Y–O"}, {"frequency_cm-1": 568, "symmetry": "A", "area_percent_of_strongest": 2, "kinetic_energy_and_motion": "O 100%; stretches Y–O"}, {"frequency_cm-1": 575, "symmetry": "A", "area_percent_of_strongest": 1, "kinetic_energy_and_motion": "O 100%; stretches Y–O"}, {"frequency_cm-1": 576, "symmetry": "A", "area_percent_of_strongest": 4, "kinetic_energy_and_motion": "O 100%; stretches Y–O"}, {"frequency_cm-1": 589, "symmetry": "A", "area_percent_of_strongest": 2, "kinetic_energy_and_motion": "O 96%; stretches Lu–O and Y–O"}, {"frequency_cm-1": 591, "symmetry": "A", "area_percent_of_strongest": "<1", "kinetic_energy_and_motion": "O 95%; stretches Y–O"}, {"frequency_cm-1": 595, "symmetry": "A", "area_percent_of_strongest": 6, "kinetic_energy_and_motion": "O 96%; stretches Y–O"}, {"frequency_cm-1": 597, "symmetry": "B", "area_percent_of_strongest": 7, "kinetic_energy_and_motion": "O 96%; stretches Y–O"}, {"frequency_cm-1": 598, "symmetry": "B", "area_percent_of_strongest": 8, "kinetic_energy_and_motion": "O 96%; stretches Y–O"}], "optical_modes_by_where_symmetry_allows_them": {"Raman and infrared": "57A + 60B"}, "mean_electronic_permittivity": 3.78}, "ground_state": {"method": "r²SCAN", "program": "dft", "energy_above_hull_meV_per_atom": 2, "magnetic_order": "none"}, "notes_on_the_results": {"notes": ["The line at 377 cm⁻¹ is 92% as strong as the strongest, so a small error could make them change places.", "A spectrum might not resolve the strongest and the lines at 380.8 and 381.7 cm⁻¹. As one line, they would have an efficiency of 85.2 × 10⁻⁹ per cm and steradian, but only vibrations that symmetry makes equal count as one line here.", "In the vibration at 382 cm⁻¹, with the largest move of an atom taken as 0.1 Å, the first-order changes of length include −0.03 to +0.05 Å for Lu–O (2.20 to 2.31 Å long, and changing most at 2.23) and −0.10 to +0.11 Å for Y–O (2.23 to 2.35 Å long, and changing most at 2.26).", "Polar modes are given at their transverse frequencies, with only the Raman area that is scattered within about 15 cm⁻¹ of those. Their longitudinal and oblique waves scatter at other frequencies, up to 622 cm⁻¹, and are left out of the lines, the total and the shares."]}, "run_times": {"this_property": ["r²SCAN DFPT Γ-point phonons, permittivity and Born charges with their ground state (40 atoms, 24 k-points, further k-points of its own for the field's response): 5.0 min on 16 vCPUs (AMD EPYC).", "r²SCAN DFPT Raman tensors and χ⁽²⁾ with their ground state (40 atoms, 2×2×2 k-mesh, 18-point k-mesh for the density and further k-points of its own for the field's response): 8.3 min on 16 vCPUs (Intel Xeon).", "Together these used 3.5 vCPU-hours."]}}